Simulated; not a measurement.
{"formula": "Cs5BaBr6", "space_group": "C2/m", "property": "Bader charges", "method": {"name": "r²SCAN+rVV10, with Bader's analysis of the density", "program": "our DFT code", "known_error": "In our tests on over 100 crystals, our DFT code's and VASP's mean charges of an element differed by 0.01 e in the median, and by about 0.3 e at most, in perchlorates, where our DFT code's match a calculation with all the electrons."}, "notes": ["A Bader charge is not an oxidation state: in a salt it's usually smaller, and in an alloy it also counts how the atoms share the space.", "Our own script averages the atoms' charges, and gives any maximum of the density on a bond between two like atoms of a non-metal or metalloid to those atoms.", "Electrons between the atoms, as in an electride, count as an atom's unless the density has a maximum there."], "structure": {"cell": {"a": 8.768, "b": 15.069, "c": 8.713, "beta": 109.37}, "sites": [["Cs", "2a", 0, 0, 0], ["Cs", "4g", 0, 0.3235, 0], ["Cs", "4h", 0, 0.1636, 0.5], ["Ba", "2d", 0, 0.5, 0.5], ["Br", "4i", 0.2783, 0, 0.74], ["Br", "8j", 0.2288, 0.3468, 0.7296]], "relaxed_in": "r²SCAN+rVV10", "starting_structure": "a guess, made by putting other elements into another crystal's structure, and relaxing or resizing it with learned potentials"}, "values": {"mean_charges_e": {"Cs": 0.77, "Ba": 1.47, "Br": -0.88}, "mean_basin_volumes_Å3": {"Cs": 43.5, "Ba": 30.6, "Br": 49.0}}, "ground_state": {"method": "r²SCAN+rVV10", "program": "our DFT code", "energy_above_hull_meV_per_atom": 80, "magnetic_order": "none"}, "notes_on_the_results": {"notes": ["The remaining notes are on the crystal's structure and ground state.", "The ground state's Fermi level lies about 0.6 eV above a gap of about 4.8 eV, with 1 electron between them for every 12 atoms."]}, "run_times": {"this_property": ["Our DFT code, r²SCAN+rVV10 single point with Bader charges (12 atoms, 192 k-points): 12 s on 16 vCPUs (AMD EPYC)."]}}